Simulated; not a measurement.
{"formula": "PtAuIn2", "space_group": "P-3m1", "property": "Bader charges", "method": {"name": "r²SCAN, with Bader's analysis of the density", "program": "our DFT code", "known_error": "In our tests on over 100 crystals, our DFT code's and VASP's mean charges of an element differed by 0.01 e in the median, and by about 0.3 e at most, in perchlorates, where our DFT code's match a calculation with all the electrons."}, "notes": ["A Bader charge is not an oxidation state: in a salt it's usually smaller, and in an alloy it also counts how the atoms share the space.", "Our own script averages the atoms' charges, and gives any maximum of the density on a bond between two like atoms of a non-metal or metalloid to those atoms.", "Electrons between the atoms, as in an electride, count as an atom's unless the density has a maximum there.", "The values leave out spin–orbit coupling."], "structure": {"cell": {"a": 4.249, "c": 5.471}, "sites": [["Pt", "1a", 0, 0, 0], ["Au", "1b", 0, 0, 0.5], ["In", "2d", "1/3", "2/3", 0.2293]], "relaxed_in": "r²SCAN", "starting_structure": "a guess, made by putting other elements into another crystal's structure, and relaxing or resizing it with learned potentials"}, "values": {"mean_charges_e": {"Pt": -0.94, "Au": -0.68, "In": 0.81}, "mean_basin_volumes_Å3": {"Pt": 23.3, "Au": 24.4, "In": 18.9}}, "ground_state": {"method": "r²SCAN", "program": "our DFT code", "energy_above_hull_meV_per_atom": 0, "magnetic_order": "none"}, "run_times": {"this_property": ["Our DFT code, r²SCAN single point with Bader charges (4 atoms, 2,916 k-points): 22 s on 4 vCPUs (AMD EPYC)."]}}